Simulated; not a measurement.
{"material": "Fm-3m Pt(110) on C2/m In₂Ge₂O₇(110)", "family": "metals on semiconductors and insulators", "design": {"substrate": "In2Ge2O7", "film": "Pt", "fit": 1}, "method": "One abrupt interface between two stoichiometric slabs in vacuum, at 0 K, with the film strained to the substrate. Indices are on the axes of each space group's standard setting. Each crystal was relaxed beforehand in r²SCAN+rVV10 in VASP. The learned potential PET-MAD ranked its faces and endings, and with D3 chose the arrangement, and but for magnetic metals and some other magnets set the film's thinning and inner displacements and each slab's far face, which DFT holds as they are. r²SCAN+rVV10 in our DFT code (PAW, 480 eV, dipole correction) relaxed up to 6 Å on each side of the interface, and the same atoms of each slab alone, for up to three pairs of endings. The values are those of the pair with the highest work of separation less the cost of its two cuts, which is the potential's less what the bare slabs gain in DFT. Band edges are those of the unstrained bulk crystals in HSE06, plus any spin–orbit shift from r²SCAN in VASP, lined up by the atoms' potentials in each slab's middle, and followed to the interface along any field there.", "check_against_measurements": {"summary": "The barriers were compared with published measurements on 249 pairs, whatever face was measured and with a pair's two barriers related by its measured gap, and were 0.45 eV off for electrons and 0.53 for holes (root mean square), with the largest misses on wide gaps. Their differences between two substrates under one metal beat predicting none, though for electrons only narrowly without the gaps of over 5 eV, but those between two metals on one substrate didn't: they were 0.44 eV off against 0.38, though 70% of those measured at 0.2 eV or more had the right sign. The works were compared with those of 62 pairs, mostly from liquid drops on ceramics or glass and then raised by 28% (the median by which the solid metals' calculated surface energies exceed their liquids' measured surface tensions), and were 0.76 J/m² too high on average, most of all on nitrides, SiC and diamond, and their differences were worse than predicting none (1.04 against 0.54 J/m²). The dipole is unchecked. Where two metals' barriers were calculated to differ by 0.65 eV or more, the measured difference was typically a third of that, so a ranking of metals is the calculation's, and may not hold in real contacts. The 25 electron barriers that were calculated at 0.6 eV or less, with 1.5 eV or more for holes, were 0.5 eV too low on average. About a fifth of the library was added after this comparison: most of its magnets, ordered alloys and semimetals, every crystal of over 24 atoms, and those with Pr, Nd or a noble gas. Eleven electron barriers with those metals, seven of them Cr's, were then 0.77 eV off, or 0.43 without Cr on BN, which was 2.2 eV too low. Three more were stopped unfinished.", "properties": {"electron barrier": {"bar": "missed, with an error in a change of substrate of 0.63 eV, against a bar of 0.40 and 1.31 for predicting no change", "least_change_taken_as_resolved": "0.65 eV"}, "hole barrier": {"bar": "missed, with an error in a change of substrate of 0.80 eV, against a bar of 0.40 and 1.71 for predicting no change", "least_change_taken_as_resolved": "0.8 eV"}}, "failed": {"a barrier's change between two metals on one substrate": "an error of 0.44 eV, against a bar of 0.40 and 0.38 for predicting no change", "work of separation": "an error in a change of 1.04 J/m², against a bar of 0.45 and 0.54 for predicting no change"}}, "known_limit": "Against measurements of liquid metals on crystals with a gap, this method's works of separation did worse than predicting no change. They are those of ideal, clean faces, and can be many times the measured ones, above all on diamond, SiC and nitrides.", "warnings": ["Nothing tests how far the two crystals would react in time, or whether this interface could be grown. Other faces, endings or oxygen contents can give very different values."], "substrate": {"formula": "In2Ge2O7", "space_group": "C2/m", "lattice_lengths_A": [6.693, 8.808, 4.938], "face": "(110)", "cells_in_the_ending": 1, "outer_planes_before_relaxing": "O₂, In at 0.5 Å, Ge at 0.9 Å, O at 1.8 Å", "on_the_relaxed_bare_face": "each element's outermost atom lies at a depth of 0.0 Å for O, 0.8 Å for In and 1.0 Å for Ge", "hse06_gap_eV": 3.88, "r2scan_rvv10_gap_without_spin_orbit_coupling_eV": 2.72, "spin_orbit_coupling_included": true, "bare_ionisation_energy_eV": 8.88, "bare_electron_affinity_eV": 5.01}, "film": {"formula": "Pt", "space_group": "Fm-3m", "lattice_lengths_A": [3.935, 3.935, 3.935], "face": "(110)", "cells_in_the_ending": 1, "outer_planes_before_relaxing": "Pt, Pt at 1.4 Å, Pt at 2.8 Å", "note": "The lattice lengths are the unstrained crystal's, and the bare levels the strained film's.", "bare_work_function_eV": 5.44}, "fit": "5 cells of Pt(110) on 2 of In₂Ge₂O₇(110), with [1-1-2] along [001], in 54.2 Å² and 133 atoms; the film is strained by +2.6% and −3.6% in the plane and +1.2% along its normal", "values": {"electron_barrier_eV": 0.59, "hole_barrier_eV": 3.29, "work_of_separation_J_per_m2": 1.64, "shortest_distance_across_A": 2.1, "interface_dipole_eV": -0.16}, "standard_errors": {}, "definitions": {"electron_barrier_eV": "The substrate's conduction edge less the Fermi level.", "hole_barrier_eV": "The Fermi level less the substrate's valence edge.", "work_of_separation_J_per_m2": "The energy to part the interface into two relaxed slabs, with the film still strained.", "shortest_distance_across_A": "The shortest distance between an atom of the substrate and one of the film.", "interface_dipole_eV": "How far joining raises the film's levels against the substrate's, from where a common vacuum level puts them."}, "search": ["the learned potential PET-MAD, with D3's dispersion, relaxed 32 placings, and has a work of separation of 1.65 J/m² for this one", "In₂Ge₂O₇ ends, before relaxing and in one cell of its face, in O₂, In at 0.5 Å, Ge at 0.9 Å, O at 1.8 Å"], "other_endings": [], "bonding": "shortest distance across 2.10 Å (Pt–O, the film's atom first); contacts within 1.17 times their covalent radii and 0.7 Å of both atoms' shortest: Pt–O 9.2 per nm² at 2.10–2.24 Å, Pt–In 7.4 per nm² at 2.69–3.23 Å", "structure": {"cell_A": [[4.938, 0.0, 0.0], [-1.428, 10.97, 0.0], [0.0, 0.0, 46.08]], "symbols": "O O In Ge O O O Ge In O O O O In Ge O O O Ge In O O O O In Ge O O O Ge In O O O O In Ge O O O Ge In O O O O In Ge O O O Ge In O O O O In Ge O O O Ge In O O O O In Ge O O O Ge In O O O O In Ge O O O Ge In O O Pt Pt Pt Pt Pt Pt Pt Pt Pt Pt Pt Pt Pt Pt Pt Pt Pt Pt Pt Pt Pt Pt Pt Pt Pt Pt Pt Pt Pt Pt Pt Pt Pt Pt Pt Pt Pt Pt Pt Pt Pt Pt Pt Pt Pt", "substrate_atoms": 88, "positions_from_the_learned_potential_A": [[-0.17, 2.61, 6.66], [2.97, 0.14, 6.92], [1.26, 3.89, 7.45], [3.79, 1.52, 7.64], [2.63, 2.59, 8.47], [-0.03, 0.96, 8.88], [0.61, 4.07, 9.42], [-0.31, 5.36, 10.17], [2.07, 2.87, 10.54], [1.34, 0.97, 11.17], [3.22, 4.68, 10.97], [0.87, 3.91, 12.04], [3.5, 2.07, 12.05], [2.8, 0.14, 12.58], [4.47, 3.22, 12.95], [3.5, 4.42, 13.8], [0.33, 2.31, 14.19], [2.09, 0.2, 14.58], [1.12, 1.39, 15.42], [2.8, 4.48, 15.8], [2.09, 2.55, 16.32], [4.73, 0.71, 16.34], [2.29, 0.01, 17.29], [4.22, 3.66, 17.3], [3.51, 1.73, 17.83], [0.25, 4.81, 18.2], [-0.01, 0.53, 19.05], [1.04, 3.9, 19.44], [2.8, 1.78, 19.83], [1.83, 2.98, 20.67], [4.22, 0.58, 21.05], [2.8, 4.14, 21.57], [0.5, 2.3, 21.59], [3.07, 1.5, 22.72], [-0.04, 5.29, 22.63], [4.23, 3.32, 23.08], [1.6, 0.95, 23.49], [0.72, 2.22, 24.34], [1.74, 5.66, 24.78], [3.57, 3.41, 25.1], [2.76, 4.77, 25.83], [0.04, 2.27, 26.4], [4.05, 0.21, 26.68], [1.64, 4.11, 27.03], [-0.89, 8.1, 6.66], [2.26, 5.63, 6.92], [0.54, 9.38, 7.45], [3.08, 7.0, 7.64], [1.91, 8.08, 8.47], [-0.75, 6.45, 8.88], [-0.1, 9.56, 9.42], [-1.02, 10.84, 10.17], [1.35, 8.35, 10.54], [0.63, 6.45, 11.17], [2.51, 10.17, 10.97], [0.15, 9.39, 12.04], [2.79, 7.56, 12.05], [2.08, 5.63, 12.58], [3.76, 8.71, 12.95], [2.79, 9.91, 13.8], [-0.39, 7.79, 14.19], [1.38, 5.68, 14.58], [0.4, 6.88, 15.42], [2.08, 9.96, 15.8], [1.38, 8.03, 16.32], [4.01, 6.2, 16.34], [1.58, 5.49, 17.29], [3.5, 9.14, 17.3], [2.8, 7.21, 17.83], [-0.46, 10.3, 18.2], [-0.72, 6.01, 19.05], [0.33, 9.38, 19.44], [2.09, 7.27, 19.83], [1.12, 8.47, 20.67], [3.51, 6.06, 21.05], [2.09, 9.62, 21.57], [-0.21, 7.79, 21.59], [2.27, 7.09, 22.53], [-0.7, 10.78, 22.48], [3.54, 8.84, 22.98], [0.92, 6.49, 23.48], [-0.05, 7.72, 24.28], [0.43, 10.86, 24.88], [2.74, 9.03, 24.9], [1.64, 10.06, 25.78], [-0.99, 7.91, 26.25], [4.03, 5.84, 26.42], [0.78, 8.91, 26.8], [1.72, 7.78, 39.42], [-0.75, 7.78, 38.19], [3.4, 9.97, 36.71], [-0.76, 7.78, 35.3], [1.71, 7.78, 33.92], [-0.79, 7.76, 32.49], [1.65, 7.76, 31.07], [-0.67, 7.7, 29.48], [1.94, 7.81, 28.17], [3.41, 9.97, 39.42], [0.94, 9.97, 38.19], [1.58, 1.2, 36.71], [0.93, 9.97, 35.3], [3.4, 9.97, 33.92], [0.92, 9.94, 32.5], [3.38, 9.89, 31.04], [0.93, 9.97, 29.67], [3.45, 10.1, 28.33], [3.28, 3.39, 39.42], [0.81, 3.39, 38.19], [0.02, 5.58, 36.71], [0.8, 3.39, 35.3], [3.27, 3.39, 33.92], [0.77, 3.4, 32.53], [3.17, 3.4, 31.14], [0.66, 3.38, 29.75], [3.23, 3.36, 28.34], [1.59, 1.2, 39.42], [4.05, 1.2, 38.19], [3.27, 3.39, 36.71], [4.05, 1.2, 35.3], [1.58, 1.2, 33.92], [4.02, 1.17, 32.53], [1.52, 1.17, 31.16], [3.98, 1.21, 29.74], [1.55, 1.27, 28.39], [0.03, 5.58, 39.42], [2.5, 5.58, 38.19], [1.71, 7.78, 36.71], [2.49, 5.58, 35.3], [0.02, 5.59, 33.92], [2.46, 5.6, 32.51], [-0.05, 5.59, 31.06], [2.47, 5.63, 29.65], [0.34, 5.57, 28.15]], "relaxed_positions_A": [[-0.17, 2.61, 6.66], [2.97, 0.14, 6.92], [1.26, 3.89, 7.45], [3.79, 1.52, 7.64], [2.63, 2.59, 8.47], [-0.03, 0.96, 8.88], [0.61, 4.07, 9.42], [-0.31, 5.36, 10.17], [2.07, 2.87, 10.54], [1.34, 0.97, 11.17], [3.22, 4.68, 10.97], [0.87, 3.91, 12.04], [3.5, 2.07, 12.05], [2.8, 0.14, 12.58], [4.47, 3.22, 12.95], [3.5, 4.42, 13.8], [0.33, 2.31, 14.19], [2.09, 0.2, 14.58], [1.12, 1.39, 15.42], [2.8, 4.48, 15.8], [2.09, 2.55, 16.32], [4.73, 0.71, 16.34], [2.29, 0.01, 17.29], [4.22, 3.66, 17.3], [3.51, 1.73, 17.83], [0.25, 4.81, 18.2], [-0.01, 0.53, 19.05], [1.04, 3.9, 19.44], [2.8, 1.78, 19.83], [1.83, 2.98, 20.67], [4.22, 0.58, 21.05], [2.8, 4.14, 21.57], [0.5, 2.3, 21.59], [3.08, 1.5, 22.7], [-0.03, 5.28, 22.6], [4.25, 3.32, 23.1], [1.61, 0.93, 23.48], [0.73, 2.19, 24.33], [1.76, 5.55, 24.7], [3.57, 3.39, 25.1], [2.78, 4.77, 25.83], [0.04, 2.26, 26.44], [4.02, 0.22, 26.68], [1.64, 4.13, 27.03], [-0.89, 8.1, 6.66], [2.26, 5.63, 6.92], [0.54, 9.38, 7.45], [3.08, 7.0, 7.64], [1.91, 8.08, 8.47], [-0.75, 6.45, 8.88], [-0.1, 9.56, 9.42], [-1.02, 10.84, 10.17], [1.35, 8.35, 10.54], [0.63, 6.45, 11.17], [2.51, 10.17, 10.97], [0.15, 9.39, 12.04], [2.79, 7.56, 12.05], [2.08, 5.63, 12.58], [3.76, 8.71, 12.95], [2.79, 9.91, 13.8], [-0.39, 7.79, 14.19], [1.38, 5.68, 14.58], [0.4, 6.88, 15.42], [2.08, 9.96, 15.8], [1.38, 8.03, 16.32], [4.01, 6.2, 16.34], [1.58, 5.49, 17.29], [3.5, 9.14, 17.3], [2.8, 7.21, 17.83], [-0.46, 10.3, 18.2], [-0.72, 6.01, 19.05], [0.33, 9.38, 19.44], [2.09, 7.27, 19.83], [1.12, 8.47, 20.67], [3.51, 6.06, 21.05], [2.09, 9.62, 21.57], [-0.21, 7.79, 21.59], [2.28, 7.1, 22.52], [-0.69, 10.77, 22.44], [3.56, 8.84, 23.0], [0.94, 6.48, 23.48], [-0.03, 7.69, 24.28], [0.44, 10.77, 24.81], [2.77, 9.02, 24.9], [1.65, 10.04, 25.77], [-0.97, 7.9, 26.29], [4.07, 5.82, 26.39], [0.81, 8.89, 26.8], [1.63, 7.77, 39.42], [-0.84, 7.77, 38.19], [3.31, 9.96, 36.71], [-0.85, 7.77, 35.3], [1.62, 7.77, 33.92], [-0.85, 7.76, 32.49], [1.65, 7.76, 31.09], [-0.62, 7.71, 29.49], [1.97, 7.81, 28.18], [3.32, 9.96, 39.42], [0.85, 9.96, 38.19], [1.49, 1.18, 36.71], [0.84, 9.96, 35.3], [3.31, 9.96, 33.92], [0.86, 9.94, 32.51], [3.37, 9.9, 31.06], [0.94, 9.97, 29.71], [3.46, 10.1, 28.32], [3.18, 3.38, 39.42], [0.71, 3.38, 38.19], [-0.07, 5.57, 36.71], [0.71, 3.38, 35.3], [3.18, 3.38, 33.92], [0.69, 3.39, 32.53], [3.14, 3.41, 31.16], [0.67, 3.39, 29.77], [3.22, 3.36, 28.38], [1.49, 1.18, 39.42], [3.96, 1.18, 38.19], [3.18, 3.38, 36.71], [3.96, 1.18, 35.3], [1.49, 1.19, 33.92], [3.96, 1.17, 32.53], [1.49, 1.18, 31.17], [3.99, 1.2, 29.78], [1.57, 1.26, 28.41], [-0.06, 5.57, 39.42], [2.4, 5.57, 38.19], [1.62, 7.77, 36.71], [2.4, 5.57, 35.3], [-0.07, 5.57, 33.92], [2.39, 5.59, 32.52], [-0.08, 5.59, 31.09], [2.49, 5.64, 29.67], [0.39, 5.6, 28.16]], "largest_force_eV_per_A": 0.049}, "run_times": ["structure search with the learned potential PET-MAD and D3 (133 atoms): 557 s on 16 vCPUs (AMD EPYC).", "r²SCAN+rVV10 potentials and edges of a bulk crystal in our DFT code (11 atoms): 6 s on 16 vCPUs (AMD EPYC).", "HSE06 band edges of a bulk crystal in our DFT code (11 atoms): 14 s on 16 vCPUs (Intel Xeon).", "r²SCAN+rVV10 relaxation of a slab in our DFT code, 3 runs (45 to 133 atoms): 78 to 474 s each on 16 vCPUs (AMD EPYC).", "r²SCAN+rVV10 single point of a slab in our DFT code (133 atoms): 387 s on 60 vCPUs (Intel Xeon).", "r²SCAN+rVV10 single point of a slab in our DFT code, 2 runs (45 to 88 atoms): 93 to 137 s each on 16 vCPUs (AMD EPYC)."]}